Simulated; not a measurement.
{"property": "wetting of a surface by a metal: the energies of its first pseudomorphic layers", "metal": "Mo", "substrate": "bare WC(0001), ending in W", "series": ["Whole layers on bare WC(0001), ending in W, by the metal", "Whole layers of Mo, by the substrate"], "slab": "The slab was cut from the bulk crystal, with 7 atomic layers, and W outermost on both sides. The lowest 3 are held at the bulk's places. Its cell has 7 atoms.", "method": "Plane-wave PAW DFT, with a dipole correction, a 16×16 k-mesh and 0.15 eV of Gaussian smearing, from which the energies are extrapolated to none. r²SCAN+rVV10 (cutoff 450 eV) chose the structures. PBEsol (420 eV), rev-vdW-DF2 (420 eV) and RPBE (420 eV) relaxed those again wherever they give a value, with no wider search. All are on r²SCAN+rVV10's lattice. In the DFT code each final energy had a search for lower electronic states with collinear spins, which doesn't try every magnetic order. There is no spin–orbit, zero-point or thermal term, and no vibrations were calculated. The free atom is in each method's lowest state, which needn't be the real atom's.", "search": "Each layer has one atom in the face's smallest cell. It was relaxed from several symmetric places on each of the lowest stacks so far. Each method then relaxed the best again from a shifted start with no symmetry, while the other places may be saddles. The face's smallest cell allows nothing with a longer period, such as a slightly denser or looser layer, a dislocation, a ripple, or an alloy or antiferromagnetic order within a layer, any of which could lie lower. The clean face is unreconstructed too, which favours wetting where the real one reconstructs.", "definitions": "A layer's energy is the best stack's with it less the best without it, for each atom, over the unstrained bulk metal. If the first is negative, a whole layer is lower than large islands on this bare surface, so the metal wets it in equilibrium. If it's positive, this pseudomorphic layer alone doesn't wet.", "known_errors": "This method missed our own mark against measurements. In r²SCAN+rVV10 the first layer's sign gave the observed growth in 29 of 35 pairs, and wrongly said 'wets' in 1 and 'does not wet' in 5, while guessing that metals alone are wetted gets 29. Most of the latter misses are cobalt's. Real growth needn't be in equilibrium, and no nitride or carbide was among those pairs. On twelve of their own faces, metals' layers, which should be zero, were within 0.04 eV of it (about 1% of their cohesive energies). The smallest cell can hold a layer that isn't stable. ", "layers'_energies_over_the_bulk_metal_eV": {"layer 1": {"r²SCAN+rVV10": 0.42, "PBEsol": 0.43, "rev-vdW-DF2": 0.4, "RPBE": 0.41}, "layer 2": {"r²SCAN+rVV10": 0.1, "PBEsol": 0.05, "rev-vdW-DF2": 0.05, "RPBE": 0.03}, "layer 3": {"r²SCAN+rVV10": 0.31, "PBEsol": 0.33, "rev-vdW-DF2": 0.32, "RPBE": 0.32}}, "agreement_on_the_sign": {"layer 1": "all 4 methods agree", "layer 2": "too close to tell, as a value is within 0.04 eV of zero", "layer 3": "all 4 methods agree"}, "first_layer's_change_of_the_surface_energy_J_per_m2": {"r²SCAN+rVV10": 0.92, "PBEsol": 0.94, "rev-vdW-DF2": 0.88, "RPBE": 0.9}, "first_layer's_binding_against_free_atoms_eV": {"r²SCAN+rVV10": 5.57, "PBEsol": 6.69, "rev-vdW-DF2": 6.36, "RPBE": 5.24}, "free_atom's_unpaired_electrons": {"r²SCAN+rVV10": 6.0, "PBEsol": 6.0, "rev-vdW-DF2": 6.0, "RPBE": 6.0}, "bulk_metal_cohesive_energy_eV": {"r²SCAN+rVV10": 5.99, "PBEsol": 7.12, "rev-vdW-DF2": 6.76, "RPBE": 5.65}, "in_r²SCAN+rVV10": {"surface_cell_ang": [[2.518, 1.454], [-2.518, 1.454]], "bulk_metal": "bcc, with a = 3.143 Å", "principal_strains_of_the_layers_percent": {"against its own bcc (110)": [13.3, -7.5], "against fcc (111) at the same volume per atom": [3.8, 3.8]}, "clean_slab": {"work_function_eV": 5.12}, "with 1 layer": {"neighbours_beneath_from_the_first_layer_up": ["2 W at 2.57 Å"], "top_layer's_other_places_over_this_one_eV": {"1 W at 2.56 Å and 2 W at 2.96 Å": 0.1, "3 W at 2.85 Å": 0.21}, "bader_charges_from_the_first_layer_up_e": [-0.05], "Hirshfeld_moments_from_the_first_layer_up_muB": [0.0], "top_layer's_d_band_centre_within_-10_to_8_eV_of_the_Fermi_level_eV": -0.09, "work_function_eV": 4.46, "atoms_ang": ["W 0.000 0.000 2.000", "C -0.839 1.454 3.416", "W 0.000 0.000 4.833", "C -0.840 1.453 6.248", "W -0.001 -0.002 7.667", "C -0.842 1.450 9.077", "W -0.021 -0.036 10.504", "Mo 1.226 -0.784 12.629"]}, "with 2 layers": {"neighbours_beneath_from_the_first_layer_up": ["1 W at 2.82 Å and 2 W at 2.98 Å", "1 Mo at 2.45 Å and 1 Mo at 2.46 Å"], "bader_charges_from_the_first_layer_up_e": [0.1, -0.08], "Hirshfeld_moments_from_the_first_layer_up_muB": [0.0, 0.0], "top_layer's_d_band_centre_within_-10_to_8_eV_of_the_Fermi_level_eV": -0.13, "work_function_eV": 4.2, "atoms_ang": ["W 0.000 0.000 2.000", "C -0.839 1.454 3.416", "W 0.000 0.000 4.833", "C -0.840 1.454 6.252", "W -0.002 0.000 7.670", "C -0.844 1.454 9.103", "W 0.004 0.002 10.490", "Mo 1.497 0.006 12.879", "Mo 4.040 0.010 14.857"]}, "with 3 layers": {"neighbours_beneath_from_the_first_layer_up": ["2 W at 2.68 Å", "2 Mo at 2.65 Å, and straight above W at a depth of 4.47 Å", "2 Mo at 2.50 Å, and straight above Mo at a depth of 4.25 Å"], "bader_charges_from_the_first_layer_up_e": [0.02, 0.04, -0.06], "Hirshfeld_moments_from_the_first_layer_up_muB": [0.0, 0.0, 0.0], "top_layer's_d_band_centre_within_-10_to_8_eV_of_the_Fermi_level_eV": -0.14, "work_function_eV": 4.44, "atoms_ang": ["W 0.000 0.000 2.000", "C -0.839 1.454 3.416", "W 0.000 0.000 4.833", "C -0.840 1.454 6.249", "W -0.001 0.000 7.669", "C -0.836 1.454 9.088", "W 0.009 0.001 10.492", "Mo 2.451 0.002 12.747", "Mo 4.913 0.003 14.960", "Mo 7.406 0.003 16.993"]}}, "run_times": ["r²SCAN+rVV10 relaxation of a clean slab (7 atoms): 46 s on 16 vCPUs (AMD EPYC).", "r²SCAN+rVV10 relaxation of whole layers, with the search for lower states, in the DFT code, 26 runs (8 to 10 atoms): 100 to 180 s each on 8 vCPUs (AMD EPYC).", "r²SCAN+rVV10 relaxation of whole layers from a shifted start, with no symmetry, in the DFT code, 3 runs (8 to 10 atoms): 28 to 46 s each on 8 vCPUs (AMD EPYC).", "PBEsol relaxation of a clean slab (7 atoms): 4 s on 16 vCPUs (AMD EPYC).", "PBEsol relaxation of whole layers, with the search for lower states, in the DFT code, 3 runs (8 to 10 atoms): 55 to 65 s each on 8 vCPUs (AMD EPYC).", "PBEsol relaxation of whole layers from a shifted start, with no symmetry, in the DFT code, 3 runs (8 to 10 atoms): 22 to 29 s each on 8 vCPUs (AMD EPYC).", "rev-vdW-DF2 relaxation of a clean slab (7 atoms): 7 s on 16 vCPUs (AMD EPYC).", "rev-vdW-DF2 relaxation of whole layers, with the search for lower states, in the DFT code, 3 runs (8 to 10 atoms): 45 to 90 s each on 8 vCPUs (AMD EPYC).", "rev-vdW-DF2 relaxation of whole layers from a shifted start, with no symmetry, in the DFT code, 3 runs (8 to 10 atoms): 26 to 33 s each on 8 vCPUs (AMD EPYC).", "RPBE relaxation of a clean slab (7 atoms): 4 s on 16 vCPUs (AMD EPYC).", "RPBE relaxation of whole layers, with the search for lower states, in the DFT code, 3 runs (8 to 10 atoms): 49 to 65 s each on 8 vCPUs (AMD EPYC).", "RPBE relaxation of whole layers from a shifted start, with no symmetry, in the DFT code, 3 runs (8 to 10 atoms): 27 to 46 s each on 8 vCPUs (AMD EPYC, Intel Xeon).", "r²SCAN+rVV10 single point of a clean slab, with the search for lower states, in the DFT code (7 atoms): 42 s on 16 vCPUs (AMD EPYC).", "r²SCAN+rVV10 states of a free atom in the DFT code (1 atoms): 25 s on 8 vCPUs (AMD EPYC).", "r²SCAN+rVV10 relaxation of a bulk metal in the DFT code (1 atoms): 9 s on 8 vCPUs (AMD EPYC).", "PBEsol single point of a clean slab, with the search for lower states, in the DFT code (7 atoms): 22 s on 16 vCPUs (AMD EPYC).", "PBEsol states of a free atom in the DFT code (1 atoms): 10 s on 8 vCPUs (AMD EPYC).", "PBEsol relaxation of a bulk metal in the DFT code (1 atoms): 7 s on 8 vCPUs (AMD EPYC).", "rev-vdW-DF2 single point of a clean slab, with the search for lower states, in the DFT code (7 atoms): 25 s on 16 vCPUs (AMD EPYC).", "rev-vdW-DF2 states of a free atom in the DFT code (1 atoms): 18 s on 8 vCPUs (AMD EPYC).", "rev-vdW-DF2 relaxation of a bulk metal in the DFT code (1 atoms): 7 s on 8 vCPUs (AMD EPYC).", "RPBE single point of a clean slab, with the search for lower states, in the DFT code (7 atoms): 21 s on 16 vCPUs (AMD EPYC).", "RPBE states of a free atom in the DFT code (1 atoms): 9 s on 8 vCPUs (AMD EPYC).", "RPBE relaxation of a bulk metal in the DFT code (1 atoms): 7 s on 8 vCPUs (AMD EPYC)."]}